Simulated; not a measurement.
{"formula": "AcCmV2O8", "space_group": "I-4m2", "property": "orbital make-up of the electronic states", "method": {"name": "r²SCAN, with Löwdin's projections of the states", "program": "our DFT code", "known_error": "In our tests on 61 crystals, our DFT code and VASP agreed within 0.05 eV on a centre and 1 point on a share nine times in ten, but another choice of orbitals often changes a share by 10 to 60% of itself, and typically moves a centre by 0.1 eV, or by 0.3 for an early metal's d and 0.7 for a metal's p."}, "notes": ["Our DFT code projects the states on free atoms' orbitals, made orthogonal by Löwdin's method, and our own script averages over energy, so counts and shares are approximate.", "A shell's centre is the mean energy of the middle 80% of its filled states, over all its element's atoms, and its marks are the means around their 10% and 90% points. Its count includes its share of the bonds, so a formally empty shell has one too.", "What a shell has below the lowest energy that is counted, as in the 2s bands of N, O and F, is left out, so its count can be short.", "Energies are from the valence-band top, and states are counted down to −12 eV. A shell may have gaps between its marks, so its centre is a mean and needn't be a level. Weight in a distant band can pull a mark far out, and the centre too.", "In reality the 5f states of Cm are much changed by spin–orbit coupling and by correlation, which are left out, so their figures are only a rough guide.", "The shares of the highest filled and the lowest empty state are means over any states that are degenerate with them. Those within 0.3 eV can differ, since a flatter band nearby can outweigh that state.", "The rest of the states lies in shells that aren't named, such as most elements' outer s, or in no orbital, as between the atoms. Most metals' empty p shells aren't projected on, so their neighbours' counts and shares take in part of that weight.", "The d shells of Ac and Cm are wide enough to take in part of the neighbours' states, so their weight in the filled states can be too high.", "The f shell of Ac is empty in the free atom, so its count is mixed in from other states, and its weight in the filled states depends much on the projection.", "The remaining notes are on the crystal's structure and ground state.", "Nearly all the compounds of Cm from which the hull is built are copies of like elements' compounds, so a missing competing phase is likelier than usual.", "The gap in r²SCAN is typically 20 to 30% too narrow, by our tests.", "With spin–orbit coupling a gap in r²SCAN is usually too narrow, so it needn't be nearer the real one than the gap without.", "r²SCAN can choose the wrong magnetic order, or give one to a crystal that really has none."], "caution": "The crystal's structure or ground state is in some doubt; see the notes after the results.", "values": {"filled_shells": {"Ac 6d": {"electrons_per_atom": 1.0, "centre_eV": -2.86, "lower_mark_eV": -4.0, "upper_mark_eV": -1.4}, "Ac 5f": {"electrons_per_atom": 0.4, "centre_eV": -2.18, "lower_mark_eV": -3.6, "upper_mark_eV": -0.9}, "Cm 6d": {"electrons_per_atom": 1.1, "centre_eV": -2.88, "lower_mark_eV": -4.0, "upper_mark_eV": -1.3}, "Cm 5f": {"electrons_per_atom": 7.1, "centre_eV": -0.62, "lower_mark_eV": -1.9, "upper_mark_eV": -0.2}, "V 3d": {"electrons_per_atom": 2.9, "centre_eV": -3.32, "lower_mark_eV": -4.1, "upper_mark_eV": -2.3}, "O 2p": {"electrons_per_atom": 4.8, "centre_eV": -2.31, "lower_mark_eV": -3.9, "upper_mark_eV": -0.8}}, "shares_within_0.3_eV_of_the_valence_band_top_percent": {"Cm 5f": 62, "O 2p": 35, "Cm 6d": 1, "V 3d": 1, "the rest": 1}, "shares_within_0.3_eV_of_the_conduction_band_bottom_percent": {"V 3d": 68, "O 2p": 12, "Cm 6d": 10, "Ac 6d": 8, "Cm 5f": 1, "the rest": 1}, "shares_of_the_highest_filled_state_percent": {"Cm 5f": 52, "O 2p": 45, "Cm 6d": 1, "the rest": 2}, "shares_of_the_lowest_empty_state_percent": {"V 3d": 69, "Cm 6d": 14, "Ac 6d": 10, "O 2p": 7}, "other_spins_edge_below_the_valence_band_top_eV": 0.49, "other_spins_edge_above_the_conduction_band_bottom_eV": 0.1, "top_and_bottom_have_opposite_spins": false}, "structure": {"cell": {"a": 7.476, "c": 6.564}, "sites": [["Ac", "2a", 0, 0, 0], ["Cm", "2c", 0, 0.5, 0.25], ["V", "2b", 0, 0, 0.5], ["V", "2d", 0, 0.5, 0.75], ["O", "8i", 0.1816, 0, 0.6601], ["O", "8i", 0.3272, 0, 0.0794]], "relaxed_in": "r²SCAN", "starting_structure": "a guess, made by putting other elements into another crystal's structure, with its cell estimated from like compounds, by learned potentials and a fit to DFT's volumes"}, "ground_state": {"method": "r²SCAN", "program": "our DFT code", "energy_above_hull_meV_per_atom": 19, "magnetic_order": "ferromagnetic", "kind_of_order_is_decided_in_this_method": false}, "notes_on_the_results": {"notes": ["The remaining notes are on the crystal's structure and ground state.", "The magnetic order is undecided, since the lowest states are too close to rank with confidence.", "The gap depends on the order: in r²SCAN and on the same k-points, another state, with opposed spins and no net moment, has a gap that is 0.17 eV wider."]}, "run_times": {"this_property": ["Our DFT code, r²SCAN single point with density of states (12 atoms, 5×5×5 k-mesh, 11×11×11 k-mesh for the density of states, spin-polarised): 89 s on 16 vCPUs (Intel Xeon)."]}}